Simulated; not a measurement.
{"series": "The Σ9 (221)[1-10] symmetric tilt boundary in fluorite crystals", "what_changes": "the crystal", "about": "These values are gathered from the members' own records, and the series may have further members that aren't given here. A pair of members is compared in the methods that have both. The methods disagree on it if two put it in opposite orders, each by more than any stated margin, and it's otherwise too close to tell if one is within that margin. Signs are counted likewise. A percentage is null where the mean size is within the margin. Agreement between methods doesn't show that they're right.", "quantities": [{"quantity": "the boundary's energy, in J/m²", "methods_and_checks": ["DFT at 0 K in the DFT code, on the lowest form that a search with potentials found, but for any that was set aside. r²SCAN relaxed it, and PBEsol and RPBE are single points, scaled to their own bulk volumes. The boundary has the crystal's own composition. The parted faces keep the boundary's repeat, with no larger reconstruction, and may keep part of the boundary. A larger repeat or a further search may find a weaker cut. Our energies of conducting compounds' boundaries have no lab check, as we found no usable measurement."], "members": [{"member": "CoSi2", "note": "So one of another composition may be lower.", "r²SCAN": 0.974, "PBEsol": 0.947, "RPBE": 0.798}, {"member": "NiSi2", "r²SCAN": 0.744, "PBEsol": 0.774, "RPBE": 0.617}], "agreement": {"margin": 0.02, "all methods": {"on_each_member's_sign": {"agree": 2, "disagree": 0}, "on_each_pair's_order": {"agree": 1, "disagree": 0}}, "PBEsol against r²SCAN": {"on_each_member's_sign": {"agree": 2, "disagree": 0}, "on_each_pair's_order": {"agree": 1, "disagree": 0}, "mean_difference": 0.0015, "mean_absolute_difference_as_percent_of_the_mean_size": 3.3, "mean_absolute_difference_in_changes_between_members_as_percent_of_their_mean_size": 24.8}, "RPBE against r²SCAN": {"on_each_member's_sign": {"agree": 2, "disagree": 0}, "on_each_pair's_order": {"agree": 1, "disagree": 0}, "mean_difference": -0.151, "mean_absolute_difference_as_percent_of_the_mean_size": 17.6, "mean_absolute_difference_in_changes_between_members_as_percent_of_their_mean_size": 21.3}}}, {"quantity": "the work of separation, in J/m²", "methods_and_checks": ["DFT at 0 K in the DFT code, on the lowest form that a search with potentials found, but for any that was set aside. r²SCAN relaxed it, and PBEsol and RPBE are single points, scaled to their own bulk volumes. The boundary has the crystal's own composition. The parted faces keep the boundary's repeat, with no larger reconstruction, and may keep part of the boundary. A larger repeat or a further search may find a weaker cut. Our energies of conducting compounds' boundaries have no lab check, as we found no usable measurement."], "members": [{"member": "CoSi2", "note": "So one of another composition may be lower.", "r²SCAN": 2.75, "PBEsol": 2.88, "RPBE": 2.13}, {"member": "NiSi2", "r²SCAN": 1.67, "PBEsol": 1.84, "RPBE": 1.26}], "agreement": {"margin": 0.04, "all methods": {"on_each_member's_sign": {"agree": 2, "disagree": 0}, "on_each_pair's_order": {"agree": 1, "disagree": 0}}, "PBEsol against r²SCAN": {"on_each_member's_sign": {"agree": 2, "disagree": 0}, "on_each_pair's_order": {"agree": 1, "disagree": 0}, "mean_difference": 0.15, "mean_absolute_difference_as_percent_of_the_mean_size": 6.8, "mean_absolute_difference_in_changes_between_members_as_percent_of_their_mean_size": 3.7}, "RPBE against r²SCAN": {"on_each_member's_sign": {"agree": 2, "disagree": 0}, "on_each_pair's_order": {"agree": 1, "disagree": 0}, "mean_difference": -0.515, "mean_absolute_difference_as_percent_of_the_mean_size": 23.3, "mean_absolute_difference_in_changes_between_members_as_percent_of_their_mean_size": 19.4}}}, {"quantity": "the excess volume, in Å³/Å²", "methods_and_checks": ["DFT at 0 K in the DFT code, on the lowest form that a search with potentials found, but for any that was set aside. r²SCAN relaxed it, and PBEsol and RPBE are single points, scaled to their own bulk volumes. The boundary has the crystal's own composition. The parted faces keep the boundary's repeat, with no larger reconstruction, and may keep part of the boundary. A larger repeat or a further search may find a weaker cut. Our energies of conducting compounds' boundaries have no lab check, as we found no usable measurement."], "members": [{"member": "CoSi2", "note": "So one of another composition may be lower.", "r²SCAN": 0.09}, {"member": "NiSi2", "r²SCAN": 0.24}]}]}